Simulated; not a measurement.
{"property": "energy of slip along a plane", "host": "GaSb", "host_structure": "zinc-blende", "slip": "slip by 1/2[1 -1 0] on (1 1 1), in the shuffle set", "series": ["The slip by 1/2[1 -1 0] on (1 1 1), in the shuffle set in zinc-blende crystals", "Slip in zinc-blende GaSb"], "definition": "It's the generalised stacking-fault energy: the excess over the perfect crystal, for each unit of area, as the crystal above a plane slips on that below. Its highest value is the unstable fault energy, and isn't a dislocation's Peierls barrier. On the straight path the atoms and the cell relax only along the normal. Its second half mirrors its first. On the free path they also relax sideways, at right angles to the vector. No atom relaxes along the vector, and the plane keeps its smallest cell, so a lower route may exist.", "method": "r²SCAN, with plane waves and PAW, in a leaning periodic cell of 12 atoms with no vacuum, and one slip plane in its 21 Å. The learned potential PET-MAD mapped 165 shifts, up to 1.5 Å to either side of the straight path. Its lowest route gave the free path's starts. The plane waves faded out smoothly about a cutoff of 360 eV, with Gaussian smearing of 0.05 eV, and energies are taken to zero width. It was relaxed on 6×6×1 (generalised) k-points, and its energy is on 11×11×1 (generalised). The DFT code's search for lower electronic states ran on each final structure, and included magnetic ones. HSE06, PBEsol and LDA repeated the highest points as single points on r²SCAN's structures, at 300, 300 and 300 eV. The structures were scaled by 0.997 for PBEsol and 0.986 for LDA, which brings the pure host to that functional's own volume. HSE06 took the coarser mesh, and its energies add r²SCAN's change from that to the finer one. There is no spin–orbit coupling, and no vibration or temperature. Neighbours are listed out to 3.24 Å, or to 1.22 times the nearest one's distance if that is more.", "known_errors": "The energy of slip hasn't been checked against measurements. Cells half as long again moved six curves' tops by 0.3% on average. A search on a wider grid, with about four times the points, found no lower unbroken path for any of 20 curves drawn at random.", "doubts": ["Some of these results are doubtful; see the notes after them."], "geometry_r2SCAN": {"vector_in_the_printed_cells_ang": [2.168, -3.755, 0.0], "its_length_ang": 4.336, "gap_between_the_atomic_planes_ang": 2.655}, "straight_path": {"highest_energy_mJ_per_m2": {"r2SCAN": 1058, "HSE06": 1098, "PBEsol": 871, "LDA": 910}, "agreement": "The methods agree on the sign. They span 227, or 23% of their mean size.", "its_share_of_the_vector": 0.5, "steepest_slope_r2SCAN_GPa": 8.41, "curve_r2SCAN": {"share_of_the_vector": [0.062, 0.125, 0.188, 0.25, 0.312, 0.375, 0.438, 0.5], "energy_mJ_per_m2": [22.8, 91.3, 206, 368, 571, 797, 989, 1058], "restoring_stress_GPa": [1.68, 3.38, 5.1, 6.78, 8.1, 8.23, 5.33, 0.0], "expansion_along_the_normal_ang": [-0.01, -0.01, -0.02, -0.02, -0.02, 0.0, 0.06, 0.12], "gap_on_the_mesh_eV": [0.84, 0.82, 0.82, 0.74, 0.5, 0.16, 0.0, 0.0], "shortest_distance_across_the_plane_ang": ["Ga–Sb 2.66", "Ga–Sb 2.68", "Ga–Sb 2.71", "Ga–Sb 2.75", "Ga–Sb 2.83", "Ga–Sb 2.94", "Ga–Sb 3.11", "Ga–Sb 3.30"]}, "at_the_highest_point_r2SCAN": {"on_the_coarser_mesh_mJ_per_m2": 1040, "nearest_inequivalent_atoms": [{"element": "Ga", "height_ang": -4.9, "neighbours_ang": "3 Sb at 2.658, 1 Sb at 2.674", "bader_charge_e": 0.34}, {"element": "Sb", "height_ang": -2.22, "neighbours_ang": "1 Ga at 2.674, 3 Ga at 2.689", "bader_charge_e": -0.3}, {"element": "Ga", "height_ang": -1.24, "neighbours_ang": "3 Sb at 2.689", "bader_charge_e": 0.38}, {"element": "Sb", "height_ang": 1.24, "neighbours_ang": "3 Ga at 2.699", "bader_charge_e": -0.42}, {"element": "Ga", "height_ang": 2.25, "neighbours_ang": "1 Sb at 2.673, 3 Sb at 2.699", "bader_charge_e": 0.36}, {"element": "Sb", "height_ang": 4.92, "neighbours_ang": "3 Ga at 2.658, 1 Ga at 2.673", "bader_charge_e": -0.36}], "cell_ang": [[4.336, 0.0, 0.0], [2.168, 3.755, 0.0], [-1.084, 1.878, 21.368]], "atoms_ang": ["Sb 2.168 3.755 1.272", "Ga 2.168 1.252 2.160", "Sb 2.168 1.252 4.821", "Ga 4.336 2.504 5.714", "Sb 4.336 2.504 8.388", "Ga 2.168 3.755 9.369", "Sb 3.252 1.878 11.853", "Ga 1.084 3.129 12.860", "Sb 1.084 3.129 15.533", "Ga 3.252 4.381 16.425", "Sb 3.252 4.381 19.088", "Ga 3.252 1.878 19.978"]}}, "free_path": {"highest_energy_mJ_per_m2": {"r2SCAN": 981, "HSE06": 1028, "PBEsol": 782, "LDA": 814}, "agreement": "The methods agree on the sign. They span 246, or 27% of their mean size.", "its_share_of_the_vector": 0.5, "curve_r2SCAN": {"share_of_the_vector": [0.062, 0.125, 0.188, 0.25, 0.312, 0.375, 0.438, 0.5, 0.562, 0.625, 0.688, 0.75, 0.812, 0.875, 0.938], "energy_mJ_per_m2": [22.8, 90.9, 204, 362, 555, 763, 927, 981, 927, 763, 555, 362, 204, 90.9, 22.8], "restoring_stress_GPa": [1.68, 3.35, 5.01, 6.54, 7.61, 7.31, 4.36, 0.0, -4.37, -7.31, -7.61, -6.54, -5.01, -3.35, -1.68], "expansion_along_the_normal_ang": [-0.01, -0.01, -0.02, -0.03, -0.04, -0.04, -0.02, 0.02, -0.02, -0.04, -0.04, -0.03, -0.02, -0.01, -0.01], "move_to_the_side_ang": [0.0, -0.04, -0.09, -0.16, -0.26, -0.42, -0.55, -0.66, -0.55, -0.42, -0.26, -0.16, -0.09, -0.04, 0.0], "gap_on_the_mesh_eV": [0.83, 0.82, 0.82, 0.74, 0.43, 0.07, 0.0, 0.0, 0.0, 0.07, 0.43, 0.74, 0.82, 0.82, 0.83], "shortest_distance_across_the_plane_ang": ["Ga–Sb 2.66", "Ga–Sb 2.68", "Ga–Sb 2.70", "Ga–Sb 2.75", "Ga–Sb 2.82", "Ga–Sb 2.92", "Ga–Sb 3.06", "Ga–Sb 3.23", "Ga–Sb 3.06", "Ga–Sb 2.92", "Ga–Sb 2.82", "Ga–Sb 2.75", "Ga–Sb 2.70", "Ga–Sb 2.68", "Ga–Sb 2.66"]}, "at_the_highest_point_r2SCAN": {"on_the_coarser_mesh_mJ_per_m2": 962, "nearest_inequivalent_atoms": [{"element": "Ga", "height_ang": -4.83, "neighbours_ang": "2 Sb at 2.657, 2 Sb at 2.669", "bader_charge_e": 0.35}, {"element": "Sb", "height_ang": -2.17, "neighbours_ang": "1 Ga at 2.649, 1 Ga at 2.667, 2 Ga at 2.716", "bader_charge_e": -0.3}, {"element": "Ga", "height_ang": -1.18, "neighbours_ang": "1 Sb at 2.649, 2 Sb at 2.716, 2 Sb at 3.229", "bader_charge_e": 0.38}, {"element": "Sb", "height_ang": 1.18, "neighbours_ang": "1 Ga at 2.677, 2 Ga at 2.721, 2 Ga at 3.229", "bader_charge_e": -0.42}, {"element": "Ga", "height_ang": 2.21, "neighbours_ang": "1 Sb at 2.667, 1 Sb at 2.677, 2 Sb at 2.721", "bader_charge_e": 0.35}, {"element": "Sb", "height_ang": 4.88, "neighbours_ang": "3 Ga at 2.657, 1 Ga at 2.667", "bader_charge_e": -0.36}], "cell_ang": [[4.336, 0.0, 0.0], [2.168, 3.755, 0.0], [-1.656, 1.547, 21.263]], "atoms_ang": ["Sb 2.350 3.861 1.320", "Ga 2.353 1.359 2.213", "Sb 2.379 1.373 4.871", "Ga 4.555 2.630 5.774", "Sb 4.323 2.496 8.428", "Ga 2.113 3.724 9.420", "Sb 2.877 1.661 11.784", "Ga 0.681 2.897 12.811", "Sb 0.688 2.901 15.478", "Ga 2.857 4.153 16.369", "Sb 2.868 4.160 19.032", "Ga 2.870 1.657 19.923"]}}, "perfect_crystal_r2SCAN": {"space_group": "F-43m (216)", "unstrained_cell_to_which_the_indices_refer": {"a_ang": 6.132, "b_ang": 6.132, "c_ang": 6.132, "alpha": 90.0, "beta": 90.0, "gamma": 90.0}, "bulk_modulus_at_fixed_shape_and_sites_GPa": 54, "unstrained_gap_eV": 0.42, "atoms": [{"element": "Sb", "neighbours_ang": "4 Ga at 2.655", "bader_charge_e": -0.38}, {"element": "Ga", "neighbours_ang": "4 Sb at 2.655", "bader_charge_e": 0.38}]}, "notes_on_the_results": {"doubts": ["In HSE06 the DFT code warned of gap_may_close. That is a numerical caution on a cell with little or no gap, and not a finding."]}, "run_times": ["r²SCAN relaxation of the perfect crystal, in the DFT code (2 atoms): 9 s on 8 vCPUs (AMD EPYC).", "a search of paths of slip on the learned potential PET-MAD (8 atoms): 23 s on 16 vCPUs (AMD EPYC).", "r²SCAN single points of the perfect crystal, in the DFT code (12 atoms): 105 s on 8 vCPUs (Intel Xeon).", "r²SCAN relaxations and single points along a slip, in the DFT code, 3 runs (12 atoms): 75 to 842 s each on 16 vCPUs (AMD EPYC, Intel Xeon 6975P-C).", "HSE06 single points on r²SCAN's structures, in the DFT code (12 atoms): 185 s on 16 vCPUs (AMD EPYC 9755).", "PBEsol search for the perfect crystal's volume, in the DFT code (2 atoms): 5 s on 8 vCPUs (AMD EPYC).", "PBEsol single points on r²SCAN's structures, in the DFT code (12 atoms): 68 s on 16 vCPUs (Intel Xeon 6975P-C).", "LDA search for the perfect crystal's volume, in the DFT code (2 atoms): 4 s on 8 vCPUs (AMD EPYC).", "LDA single points on r²SCAN's structures, in the DFT code (12 atoms): 60 s on 16 vCPUs (Intel Xeon 6975P-C)."]}